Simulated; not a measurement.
{"material": "Pnma La₂TiO₅(001) on Fm-3m LaN(100)", "family": "junctions of semiconductors and insulators", "design": {"substrate": "LaN", "film": "La2TiO5", "fit": 1}, "method": "One abrupt interface between two stoichiometric slabs in vacuum, at 0 K, with the film strained to the substrate. Indices are on the axes of each space group's standard setting. Each crystal was relaxed beforehand in r²SCAN+rVV10 in VASP. The learned potential PET-MAD ranked its faces and endings, and with D3 chose the arrangement, and but for magnetic metals and some other magnets set the film's thinning and inner displacements and each slab's far face, which DFT holds as they are. r²SCAN+rVV10 in our DFT code (PAW, 480 eV, dipole correction) relaxed up to 6 Å on each side of the interface, and the same atoms of each slab alone, for up to three pairs of endings. The values are those of the pair with the highest work of separation less the cost of its two cuts, which is the potential's less what the bare slabs gain in DFT. Band edges are those of the unstrained bulk crystals in HSE06, plus any spin–orbit shift from r²SCAN in VASP, lined up by the atoms' potentials in each slab's middle, and followed to the interface along any field there.", "check_against_measurements": {"summary": "The valence offsets were compared with published measurements on 103 pairs, whatever face was measured, and the conduction offsets on 40, many of them derived from measured gaps. They were 0.91 and 0.93 eV off (root mean square). Half of the valence offsets were within 0.38 eV, but 19 missed by over 1 eV, and the worst by 3.9 eV. Sorted afterwards, those with a face that is said to be made neutral by a partly filled plane, or with a warning of a field, did no better than predicting no change, and those with a gap of over 6 eV were about 1.2 eV off. The work and the dipole are unchecked. About a fifth of the library was added after this comparison: most of its magnets, ordered alloys and semimetals, every crystal of over 24 atoms, and those with Pr, Nd or a noble gas.", "properties": {"valence offset": {"bar": "missed, with a mean error in a change of 0.92 eV, against a bar of 0.35 and 1.76 for predicting no change", "least_change_taken_as_resolved": "0.95 eV"}, "conduction offset": {"bar": "missed, with a mean error in a change of 0.70 eV, against a bar of 0.35 and 1.42 for predicting no change", "least_change_taken_as_resolved": "0.95 eV"}}}, "known_limit": "Our DFT code often warns that a k-mesh, which is shifted off Γ, lacks the crystal's symmetry. For 107 bulk crystals with that warning, the HSE06 gaps were within 0.1 eV of VASP's. Its effect on the slabs is untested.", "warnings": ["Only those faces of La₂TiO₅ that have small cells were tried, so it may have one of lower energy.", "Nothing tests how far the two crystals would react in time, or whether this interface could be grown. Other faces, endings or oxygen contents can give very different values."], "substrate": {"formula": "LaN", "space_group": "Fm-3m", "lattice_lengths_A": [5.29, 5.29, 5.29], "face": "(100)", "cells_in_the_ending": 1, "outer_planes_before_relaxing": "LaN, LaN at 2.6 Å", "on_the_relaxed_bare_face": "each element's outermost atom lies at a depth of 0.0 Å for La and 0.2 Å for N", "hse06_gap_eV": 0.64, "r2scan_rvv10_gap_without_spin_orbit_coupling_eV": 0.13, "spin_orbit_coupling_included": true, "bare_ionisation_energy_eV": 3.41, "bare_electron_affinity_eV": 2.77}, "film": {"formula": "La2TiO5", "space_group": "Pnma", "lattice_lengths_A": [10.996, 3.919, 11.378], "face": "(001)", "cells_in_the_ending": 1, "outer_planes_before_relaxing": "O, La at 0.3 Å, TiO₂ at 1.0 Å, O at 1.5 Å", "on_the_relaxed_bare_face": "each element's outermost atom lies at a depth of 0.0 Å for O, 0.2 Å for La and 1.0 Å for Ti", "note": "The lattice lengths are the unstrained crystal's, and the bare levels the strained film's.", "hse06_gap_eV": 5.09, "r2scan_rvv10_gap_without_spin_orbit_coupling_eV": 3.82, "spin_orbit_coupling_included": true, "bare_ionisation_energy_eV": 6.23, "bare_electron_affinity_eV": 1.14}, "fit": "1 cell of La₂TiO₅(001) on 3 of LaN(100), with [010] along [011], in 42.0 Å² and 118 atoms; the film is strained by +2.1% and −4.6% in the plane and +1.9% along its normal", "values": {"valence_offset_eV": -2.85, "conduction_offset_eV": 1.6, "work_of_separation_J_per_m2": 1.62, "shortest_distance_across_A": 1.96, "interface_dipole_eV": -0.03, "alignment": "straddling (type I), with the lower conduction edge in LaN and the higher valence edge in LaN"}, "standard_errors": {}, "definitions": {"valence_offset_eV": "The film's valence edge less the substrate's.", "conduction_offset_eV": "The film's conduction edge less the substrate's.", "work_of_separation_J_per_m2": "The energy to part the interface into two relaxed slabs, with the film still strained.", "shortest_distance_across_A": "The shortest distance between an atom of the substrate and one of the film.", "interface_dipole_eV": "How far joining raises the film's levels against the substrate's, from where a common vacuum level puts them."}, "search": ["the learned potential PET-MAD, with D3's dispersion, relaxed 30 placings of 3 pairs of endings, and has a work of separation of 1.76 J/m² for this one", "LaN ends, before relaxing and in one cell of its face, in LaN, LaN at 2.6 Å", "La₂TiO₅ ends, before relaxing and in one cell of its face, in O, La at 0.3 Å, TiO₂ at 1.0 Å, O at 1.5 Å"], "other_endings": ["in the same DFT with La₂TiO₅ ending in O, La at 0.5 Å, O at 0.8 Å, TiO at 2.6 Å (the cut goes through a plane of TiO₂, and leaves it partly filled, with O), which ranks 0.87 J/m² behind: valence offset −3.79 eV, conduction offset +0.66 eV, dipole −1.32 eV and work of separation 0.95 J/m², with a bare ionisation energy of 5.88 eV for La₂TiO₅ and La–N nearest across (its joined cell's furthest atom, of O, moved 0.63 Å)", "in the same DFT with La₂TiO₅ ending in La, O at 0.3 Å, TiO₂ at 2.0 Å, O at 2.6 Å, which ranks 0.95 J/m² behind: valence offset −2.09 eV, conduction offset +2.36 eV, dipole −0.43 eV and work of separation 0.85 J/m², with a bare ionisation energy of 5.07 eV for La₂TiO₅ and O–La nearest across (its joined cell's furthest atom, of O, moved 2.01 Å; less sure, for a rearranged joined cell and a rearranged bare slab)"], "bonding": "shortest distance across 1.96 Å (Ti–N, the film's atom first); contacts within 1.17 times their covalent radii and 0.7 Å of both atoms' shortest: Ti–N 2.4 per nm² at 1.96 Å, O–La 11.9 per nm² at 2.37–3.03 Å, La–N 2.4 per nm² at 2.63 Å", "structure": {"cell_A": [[3.741, 0.0, 0.0], [0.0, 11.222, 0.0], [0.0, 0.0, 60.48]], "symbols": "La N La N La N La N La N La N La N La N La N La N La N La N La N La N La N La N La N La N La N La N La N La N La N La N La N La N La N O La O O Ti O La O O La O Ti O O La O O La O O Ti O La O O La O Ti O O La O O La O O Ti O La O O La O Ti O O La O O La O O Ti O La O O La O Ti O O La O", "substrate_atoms": 54, "positions_from_the_learned_potential_A": [[0.0, 0.0, 7.82], [1.86, 1.86, 7.91], [1.87, 1.87, 10.34], [3.74, 0.0, 10.26], [0.0, 0.0, 12.94], [1.87, 1.87, 12.94], [1.87, 1.87, 15.58], [0.0, 0.0, 15.58], [0.0, 0.0, 18.23], [1.87, 1.87, 18.23], [1.87, 1.87, 20.87], [0.0, -0.0, 20.87], [0.0, 0.0, 23.52], [1.87, 1.87, 23.52], [1.88, 1.93, 26.12], [3.73, 0.03, 25.99], [0.01, 11.13, 28.48], [1.86, 1.83, 28.67], [0.0, 3.74, 7.82], [1.86, 5.6, 7.91], [1.87, 5.61, 10.34], [3.74, 3.74, 10.26], [0.0, 3.74, 12.94], [1.87, 5.61, 12.94], [1.87, 5.61, 15.58], [-0.0, 3.74, 15.58], [-0.0, 3.74, 18.23], [1.87, 5.61, 18.23], [1.87, 5.61, 20.87], [0.0, 3.74, 20.87], [-0.0, 3.74, 23.52], [1.87, 5.61, 23.52], [1.87, 5.58, 26.19], [3.74, 3.79, 26.15], [0.0, 3.7, 29.02], [1.87, 5.61, 29.03], [0.0, 7.48, 7.82], [1.86, 9.34, 7.91], [1.87, 9.35, 10.34], [3.74, 7.48, 10.26], [0.0, 7.48, 12.94], [1.87, 9.35, 12.94], [1.87, 9.35, 15.58], [-0.0, 7.48, 15.58], [-0.0, 7.48, 18.23], [1.87, 9.35, 18.23], [1.87, 9.35, 20.87], [0.0, 7.48, 20.87], [-0.0, 7.48, 23.52], [1.87, 9.35, 23.52], [1.87, 9.31, 26.0], [3.74, 7.41, 26.2], [0.0, 7.66, 28.75], [1.86, 9.27, 28.37], [1.87, 5.62, 52.66], [3.74, 4.26, 52.46], [1.88, 2.82, 51.74], [1.87, 10.45, 52.18], [0.0, 10.22, 51.66], [0.0, 8.6, 50.99], [1.87, 6.97, 50.7], [3.74, 5.53, 50.5], [3.74, 0.03, 50.2], [1.87, 1.62, 49.88], [3.74, 2.89, 49.01], [0.0, 4.66, 48.78], [1.87, 5.26, 48.77], [1.87, 8.23, 48.55], [3.74, 9.67, 48.1], [1.87, 0.04, 47.78], [3.74, 5.06, 46.98], [1.87, 6.66, 46.66], [3.74, 8.1, 46.18], [3.74, 11.02, 45.95], [1.87, 0.39, 45.9], [1.87, 2.09, 45.4], [0.0, 3.66, 44.88], [1.87, 5.09, 44.75], [1.87, 10.7, 44.21], [0.0, 9.27, 44.07], [1.87, 7.7, 43.55], [1.87, 6.0, 43.05], [0.0, 5.41, 43.0], [3.74, 2.48, 42.78], [1.87, 1.05, 42.3], [0.0, 10.67, 41.98], [1.87, 5.7, 41.18], [3.74, 4.1, 40.86], [1.87, 2.66, 40.38], [1.87, 10.96, 40.16], [0.0, 10.37, 40.11], [3.74, 8.68, 39.6], [1.87, 7.11, 39.09], [3.74, 5.67, 38.96], [3.74, 0.06, 38.41], [1.87, 1.5, 38.28], [0.0, 3.07, 37.76], [0.0, 4.76, 37.26], [1.87, 5.35, 37.21], [1.87, 8.28, 36.99], [3.74, 9.71, 36.51], [1.87, 0.09, 36.18], [3.74, 5.06, 35.38], [1.87, 6.66, 35.08], [3.74, 8.05, 34.52], [3.74, 11.08, 34.42], [1.87, 0.39, 34.35], [1.87, 2.08, 33.67], [3.74, 3.89, 33.19], [1.87, 5.28, 32.97], [1.87, 10.47, 32.82], [3.74, 9.19, 32.38], [1.87, 7.74, 31.15], [1.87, 5.94, 30.96], [3.74, 5.43, 31.08], [3.74, 2.67, 31.18], [1.87, 1.17, 31.2], [3.74, 10.94, 30.79]], "relaxed_positions_A": [[0.0, 0.0, 7.82], [1.86, 1.86, 7.91], [1.87, 1.87, 10.34], [3.74, 0.0, 10.26], [0.0, 0.0, 12.94], [1.87, 1.87, 12.94], [1.87, 1.87, 15.58], [0.0, 0.0, 15.58], [0.0, 0.0, 18.23], [1.87, 1.87, 18.23], [1.87, 1.87, 20.87], [0.0, 0.0, 20.87], [0.0, 0.0, 23.52], [1.87, 1.87, 23.52], [1.88, 1.94, 26.19], [3.71, 0.03, 26.09], [0.02, 11.14, 28.56], [1.86, 1.83, 28.79], [0.0, 3.74, 7.82], [1.86, 5.6, 7.91], [1.87, 5.61, 10.34], [3.74, 3.74, 10.26], [0.0, 3.74, 12.94], [1.87, 5.61, 12.94], [1.87, 5.61, 15.58], [0.0, 3.74, 15.58], [0.0, 3.74, 18.23], [1.87, 5.61, 18.23], [1.87, 5.61, 20.87], [0.0, 3.74, 20.87], [0.0, 3.74, 23.52], [1.87, 5.61, 23.52], [1.87, 5.58, 26.3], [3.73, 3.79, 26.2], [0.0, 3.7, 29.18], [1.87, 5.6, 29.18], [0.0, 7.48, 7.82], [1.86, 9.34, 7.91], [1.87, 9.35, 10.34], [3.74, 7.48, 10.26], [0.0, 7.48, 12.94], [1.87, 9.35, 12.94], [1.87, 9.35, 15.58], [0.0, 7.48, 15.58], [0.0, 7.48, 18.23], [1.87, 9.35, 18.23], [1.87, 9.35, 20.87], [0.0, 7.48, 20.87], [0.0, 7.48, 23.52], [1.87, 9.35, 23.52], [1.88, 9.29, 26.07], [3.73, 7.4, 26.34], [-0.0, 7.71, 28.9], [1.86, 9.29, 28.42], [1.87, 5.58, 52.82], [3.74, 4.22, 52.62], [1.87, 2.79, 51.9], [1.87, 10.41, 52.34], [-0.0, 10.18, 51.82], [-0.0, 8.56, 51.15], [1.87, 6.93, 50.86], [3.74, 5.49, 50.66], [3.74, -0.01, 50.36], [1.87, 1.58, 50.04], [3.74, 2.85, 49.17], [-0.0, 4.62, 48.94], [1.87, 5.22, 48.93], [1.86, 8.19, 48.7], [3.73, 9.63, 48.26], [1.87, 0.01, 47.94], [3.74, 5.02, 47.14], [1.86, 6.62, 46.82], [3.73, 8.06, 46.34], [3.74, 10.99, 46.11], [1.86, 0.35, 46.06], [1.87, 2.05, 45.56], [-0.0, 3.62, 45.04], [1.87, 5.06, 44.91], [1.87, 10.66, 44.37], [-0.0, 9.23, 44.23], [1.87, 7.66, 43.71], [1.87, 5.96, 43.21], [-0.0, 5.37, 43.16], [3.73, 2.44, 42.94], [1.87, 1.01, 42.46], [-0.0, 10.63, 42.14], [1.87, 5.66, 41.34], [3.74, 4.06, 41.02], [1.87, 2.63, 40.53], [1.87, 10.92, 40.31], [-0.0, 10.34, 40.27], [3.74, 8.64, 39.76], [1.86, 7.07, 39.25], [3.74, 5.64, 39.11], [3.74, 0.02, 38.57], [1.86, 1.46, 38.44], [-0.0, 3.03, 37.92], [-0.0, 4.73, 37.42], [1.87, 5.31, 37.37], [1.87, 8.24, 37.15], [3.74, 9.67, 36.66], [1.87, 0.05, 36.34], [3.74, 5.02, 35.54], [1.87, 6.62, 35.22], [3.74, 8.03, 34.69], [3.74, 11.09, 34.57], [1.87, 0.38, 34.5], [1.87, 2.07, 33.81], [3.74, 3.85, 33.33], [1.87, 5.26, 33.12], [1.86, 10.47, 32.98], [3.74, 9.18, 32.53], [1.87, 7.75, 31.28], [1.87, 5.94, 31.11], [3.74, 5.42, 31.23], [3.74, 2.64, 31.33], [1.87, 1.13, 31.33], [3.73, 10.88, 30.92]], "largest_force_eV_per_A": 0.024}, "run_times": ["structure search with the learned potential PET-MAD and D3 (118 atoms): 329 s on 16 vCPUs (AMD EPYC).", "r²SCAN+rVV10 potentials and edges of a bulk crystal in our DFT code, 2 runs (2 to 32 atoms): 3 to 9 s each on 16 vCPUs (AMD EPYC).", "HSE06 band edges of a bulk crystal in our DFT code (2 atoms): 4 s on 16 vCPUs (AMD EPYC).", "HSE06 band edges of a bulk crystal in our DFT code (32 atoms): 17 s on 60 vCPUs (AMD EPYC).", "r²SCAN+rVV10 relaxation of a slab in our DFT code, 7 runs (54 to 118 atoms): 82 to 670 s each on 16 vCPUs (Intel Xeon).", "r²SCAN+rVV10 single point of a slab in our DFT code, 7 runs (54 to 118 atoms): 45 to 176 s each on 16 vCPUs (Intel Xeon)."]}